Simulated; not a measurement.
{"material": "P-4m2 InGaAs₂(001) [zincblende (100)] on Pnnm FeAs₂(101)", "family": "junctions of semiconductors and insulators", "design": {"substrate": "FeAs2", "film": "InGaAs2", "fit": 1}, "method": "One abrupt interface between two stoichiometric slabs in vacuum, at 0 K, with the film strained to the substrate. Indices are on the axes of each space group's standard setting. Each crystal was relaxed beforehand in r²SCAN+rVV10 in VASP. The learned potential PET-MAD ranked its faces and endings, and with D3 chose the arrangement, and but for magnetic metals and some other magnets set the film's thinning and inner displacements and each slab's far face, which DFT holds as they are. r²SCAN+rVV10 in our DFT code (PAW, 480 eV, dipole correction) relaxed up to 6 Å on each side of the interface, and the same atoms of each slab alone, for up to three pairs of endings. The values are those of the pair with the highest work of separation less the cost of its two cuts, which is the potential's less what the bare slabs gain in DFT. A further search with PET-MAD and D3 then tried InGaAs₂(001) with endings that keep alternate atoms of a plane, as on a chessboard. Its best pair of endings was relaxed in the same way, with its next if that was within 0.5 J/m², unless the potential put them over 1.5 J/m² behind the first search's best. They're ranked against single points of the first search's leading pair on that build, whose relaxed bare substrate they use where they share it. In that ranking the cuts' costs are from the bare slabs' DFT energies. Any lead of under 0.4 J/m² then counts as a tie, as does one against a further pair that rests on the cost of a slab whose two faces are unlike. Band edges are those of the unstrained bulk crystals in HSE06, plus any spin–orbit shift, lined up by the atoms' potentials in each slab's middle, and followed to the interface along any field there. The spin–orbit shifts of FeAs₂ and InGaAs₂ are from r²SCAN in VASP.", "check_against_measurements": {"summary": "The valence offsets were compared with published measurements on 103 pairs, whatever face was measured, and the conduction offsets on 40, many of them derived from measured gaps. They were 0.91 and 0.93 eV off (root mean square). Half of the valence offsets were within 0.38 eV, but 19 missed by over 1 eV, and the worst by 3.9 eV. Sorted afterwards, those with a face that is said to be made neutral by a partly filled plane, or with a warning of a field, did no better than predicting no change, and those with a gap of over 6 eV were about 1.2 eV off. The work and the dipole are unchecked. About a fifth of the library was added after this comparison: most of its magnets, ordered alloys and semimetals, every crystal of over 24 atoms, and those with Pr, Nd or a noble gas.", "properties": {"valence offset": {"bar": "missed, with a mean error in a change of 0.92 eV, against a bar of 0.35 and 1.76 for predicting no change", "least_change_taken_as_resolved": "0.95 eV"}, "conduction offset": {"bar": "missed, with a mean error in a change of 0.70 eV, against a bar of 0.35 and 1.42 for predicting no change", "least_change_taken_as_resolved": "0.95 eV"}}}, "warnings": ["FeAs₂ is taken to have no magnetic order, and so has no spin here, whether or not r²SCAN would give it a moment.", "Under this face, InGaAs₂'s ordered cell has planes with unlike shares of In and Ga, where a random alloy's are alike. So its bare levels and the values belong to this ordering and ending, and needn't be the alloy's.", "InGaAs₂ is a small ordered cell, which stands for a crystal whose mixed atoms are usually disordered. Its gap and band edges may differ from a random one's by a few tenths of an eV.", "Nothing tests how far the two crystals would react in time, or whether this interface could be grown. Other faces, endings or oxygen contents can give very different values."], "caution": "Some of these results are doubtful; see the notes after them.", "substrate": {"formula": "FeAs2", "space_group": "Pnnm", "lattice_lengths_A": [5.241, 5.952, 2.864], "face": "(101)", "cells_in_the_ending": 1, "outer_planes_before_relaxing": "As₂, Fe₂ at 0.4 Å, As₂ at 0.9 Å, As₂ at 2.5 Å", "on_the_relaxed_bare_face": "each element's outermost atom lies at a depth of 0.0 Å for As and 0.5 Å for Fe", "hse06_gap_eV": 1.27, "r2scan_rvv10_gap_without_spin_orbit_coupling_eV": 0.52, "spin_orbit_coupling_included": true, "bare_ionisation_energy_eV": 5.38, "bare_electron_affinity_eV": 4.11}, "film": {"formula": "InGaAs2", "space_group": "P-4m2", "lattice_lengths_A": [4.129, 4.129, 5.929], "face": "(001)", "cells_in_the_ending": 2, "outer_planes_before_relaxing": "Ga, As₂ at 1.4 Å, In₂ at 3.0 Å", "on_the_relaxed_bare_face": "each element's outermost atom lies at a depth of 0.0 Å for Ga, 0.0 Å for As and 1.7 Å for In", "note": "The lattice lengths are the unstrained crystal's, and the bare levels the strained film's.", "hse06_gap_eV": 0.56, "r2scan_rvv10_gap_without_spin_orbit_coupling_eV": 0.33, "spin_orbit_coupling_included": true, "bare_ionisation_energy_eV": 4.96, "bare_electron_affinity_eV": 4.4}, "fit": "2 cells of InGaAs₂(001) on 1 of FeAs₂(101), with [110] along [010], in 35.5 Å² and 86 atoms; the film is strained by +2.3% and +1.9% in the plane and −2.2% along its normal", "values": {"valence_offset_eV": -0.02, "conduction_offset_eV": -0.73, "work_of_separation_J_per_m2": null, "shortest_distance_across_A": 2.39, "interface_dipole_eV": null, "alignment": "between types I and II, as the two valence edges are nearly level"}, "standard_errors": {"work_of_separation_J_per_m2": null, "valence_offset_eV": 0.2, "conduction_offset_eV": 0.2, "interface_dipole_eV": null, "shortest_distance_across_A": 0.04}, "definitions": {"valence_offset_eV": "The film's valence edge less the substrate's.", "conduction_offset_eV": "The film's conduction edge less the substrate's.", "work_of_separation_J_per_m2": "The energy to part the interface into two relaxed slabs, with the film still strained.", "shortest_distance_across_A": "The shortest distance between an atom of the substrate and one of the film.", "interface_dipole_eV": "How far joining raises the film's levels against the substrate's, from where a common vacuum level puts them.", "standard_errors": "Rough allowances for tied endings, a field in a slab, charge in r²SCAN's bands or a semimetal's gap on the k-mesh. They aren't statistical, and leave out the method's own error."}, "search": ["FeAs₂ ends, before relaxing and in one cell of its face, in As₂, Fe₂ at 0.4 Å, As₂ at 0.9 Å, As₂ at 2.5 Å", "InGaAs₂(001) is made neutral by a partly filled outer plane, and ends, before relaxing and in 2 cells of its face, in Ga, As₂ at 1.4 Å, In₂ at 3.0 Å", "InGaAs₂'s indices are on its ordered cell's axes, and its (001) is the (100) face of its parent zincblende"], "other_endings": null, "bonding": "shortest distance across 2.39 Å (Ga–As, the film's atom first); contacts within 1.17 times their covalent radii and 0.7 Å of both atoms' shortest: Ga–As 2.8 per nm² at 2.39 Å, As–Fe 5.6 per nm² at 2.43–2.64 Å, Ga–Fe 2.8 per nm² at 2.51 Å, As–As 2.8 per nm² at 2.60 Å", "structure": {"cell_A": [[5.952, 0.0, 0.0], [0.0, 5.972, 0.0], [0.0, 0.0, 57.6]], "symbols": "As As Fe Fe As As As As Fe Fe As As As As Fe Fe As As As As Fe Fe As As As As Fe Fe As As As As Fe Fe As As As As Fe Fe As As As As Fe Fe As As As As Fe Fe As As Ga As As In In As As Ga Ga As As In In As As Ga Ga As As In In As As Ga Ga As As In In As As Ga", "substrate_atoms": 54, "positions_from_the_learned_potential_A": [[2.11, 4.21, 7.04], [0.87, 1.22, 7.05], [0.06, 5.09, 7.47], [2.92, 2.1, 7.47], [3.81, 5.94, 7.62], [5.12, 2.96, 7.62], [2.16, 2.83, 9.48], [0.82, 5.81, 9.48], [5.94, 3.64, 9.92], [2.99, 0.65, 9.92], [3.81, 4.5, 10.32], [5.12, 1.51, 10.32], [2.16, 1.44, 11.96], [0.82, 4.43, 11.96], [0.0, 2.27, 12.41], [2.98, 5.25, 12.41], [3.79, 3.09, 12.86], [5.13, 0.1, 12.86], [2.16, 0.07, 14.47], [0.82, 3.06, 14.47], [0.0, 0.89, 14.92], [2.98, 3.88, 14.92], [3.79, 1.71, 15.37], [5.13, 4.7, 15.37], [2.16, 4.67, 16.98], [0.82, 1.68, 16.98], [0.0, 5.49, 17.43], [2.98, 2.51, 17.43], [3.79, 0.34, 17.88], [5.13, 3.33, 17.88], [2.16, 3.3, 19.5], [0.82, 0.31, 19.5], [0.0, 4.12, 19.95], [2.98, 1.13, 19.95], [3.79, 4.94, 20.39], [5.13, 1.95, 20.39], [2.16, 1.92, 22.01], [0.82, 4.91, 22.01], [0.0, 2.75, 22.46], [2.98, 5.73, 22.46], [3.79, 3.57, 22.91], [5.13, 0.58, 22.91], [2.16, 0.54, 24.53], [0.83, 3.53, 24.51], [0.01, 1.38, 24.97], [2.97, 4.37, 24.96], [3.79, 2.19, 25.43], [5.15, 5.19, 25.37], [2.14, 5.12, 27.08], [0.83, 2.15, 27.08], [5.94, 0.01, 27.47], [3.02, 3.03, 27.46], [3.79, 0.76, 27.86], [5.13, 3.86, 27.78], [4.86, 4.85, 50.56], [0.53, 3.23, 50.54], [3.24, 0.51, 50.54], [4.86, 1.87, 48.89], [1.89, 4.85, 48.89], [3.37, 3.36, 47.3], [0.4, 0.38, 47.3], [4.86, 4.85, 45.98], [1.89, 1.87, 45.98], [0.4, 3.36, 44.64], [3.37, 0.38, 44.64], [4.86, 1.87, 43.08], [1.89, 4.86, 43.08], [3.37, 3.36, 41.51], [0.4, 0.38, 41.51], [4.86, 4.85, 40.18], [1.89, 1.87, 40.18], [0.4, 3.36, 38.84], [3.37, 0.38, 38.84], [4.86, 1.87, 37.28], [1.89, 4.86, 37.28], [3.37, 3.36, 35.71], [0.4, 0.38, 35.71], [4.86, 4.85, 34.38], [1.89, 1.87, 34.38], [0.37, 3.32, 33.05], [3.36, 0.38, 33.03], [4.86, 1.85, 31.44], [1.79, 4.89, 31.51], [3.63, 3.75, 29.94], [0.43, 0.41, 29.82], [2.34, 1.78, 29.52]], "relaxed_positions_A": [[2.11, 4.21, 7.04], [0.87, 1.22, 7.05], [0.06, 5.09, 7.47], [2.92, 2.1, 7.47], [3.81, 5.94, 7.62], [5.12, 2.96, 7.62], [2.16, 2.83, 9.48], [0.82, 5.81, 9.48], [5.94, 3.64, 9.92], [2.99, 0.65, 9.92], [3.81, 4.5, 10.32], [5.12, 1.51, 10.32], [2.16, 1.44, 11.96], [0.82, 4.43, 11.96], [0.0, 2.27, 12.41], [2.98, 5.25, 12.41], [3.79, 3.09, 12.86], [5.13, 0.1, 12.86], [2.16, 0.07, 14.47], [0.82, 3.06, 14.47], [0.0, 0.89, 14.92], [2.98, 3.88, 14.92], [3.79, 1.71, 15.37], [5.13, 4.7, 15.37], [2.16, 4.67, 16.98], [0.82, 1.68, 16.98], [0.0, 5.49, 17.43], [2.98, 2.51, 17.43], [3.79, 0.34, 17.88], [5.13, 3.33, 17.88], [2.16, 3.3, 19.5], [0.82, 0.31, 19.5], [0.0, 4.12, 19.95], [2.98, 1.13, 19.95], [3.79, 4.94, 20.39], [5.13, 1.95, 20.39], [2.16, 1.92, 22.01], [0.82, 4.91, 22.01], [0.0, 2.75, 22.46], [2.98, 5.73, 22.46], [3.79, 3.57, 22.91], [5.13, 0.58, 22.91], [2.16, 0.54, 24.53], [0.83, 3.53, 24.52], [0.01, 1.38, 24.99], [2.97, 4.36, 24.95], [3.78, 2.18, 25.43], [5.13, 5.19, 25.37], [2.14, 5.1, 27.07], [0.86, 2.1, 27.1], [5.95, -0.02, 27.46], [3.01, 3.01, 27.43], [3.8, 0.72, 27.88], [5.13, 3.83, 27.78], [4.82, 4.82, 50.53], [0.5, 3.2, 50.51], [3.21, 0.48, 50.51], [4.83, 1.84, 48.85], [1.86, 4.83, 48.85], [3.34, 3.33, 47.27], [0.37, 0.36, 47.27], [4.83, 4.83, 45.94], [1.85, 1.84, 45.94], [0.37, 3.34, 44.61], [3.34, 0.35, 44.61], [4.83, 1.84, 43.04], [1.85, 4.83, 43.04], [3.34, 3.34, 41.48], [0.37, 0.35, 41.48], [4.83, 4.83, 40.14], [1.85, 1.84, 40.14], [0.37, 3.34, 38.81], [3.34, 0.35, 38.81], [4.83, 1.84, 37.24], [1.85, 4.83, 37.24], [3.34, 3.34, 35.68], [0.37, 0.35, 35.68], [4.83, 4.83, 34.34], [1.85, 1.84, 34.34], [0.34, 3.29, 33.0], [3.34, 0.36, 33.01], [4.81, 1.83, 31.37], [1.77, 4.87, 31.49], [3.62, 3.78, 29.89], [0.44, 0.41, 29.81], [2.38, 1.74, 29.51]], "largest_force_eV_per_A": 0.031}, "notes_on_the_results": {"warnings": ["Alone, the slab of FeAs₂ has states deep in its gap, as a face that isn't fully reconstructed does. Its bare levels, the dipole and the work may therefore be far from a real surface's, and so may the line-up where the crystals hardly bond.", "InGaAs₂'s bare levels, and so the dipole, are those of its partly filled plane, and may be far from a real surface's. So may the line-up, where the crystals hardly bond.", "In r²SCAN's narrower gaps the two crystals' bands overlap, so charge that passes between them may make the offsets too small.", "Another arrangement ties with the reported one, so its values could have come first.", "The comparison with measurements had no search of the whole zone, and took every spin–orbit shift from r²SCAN, so it doesn't test how the edges of FeAs₂ are found here."], "why_null": "Values of other_endings, work_of_separation_J_per_m2 and interface_dipole_eV that aren't known to be sound are left out."}, "run_times": ["structure search with the learned potential PET-MAD and D3 (86 atoms): 206 s on 16 vCPUs (AMD EPYC).", "r²SCAN+rVV10 potentials and edges of a bulk crystal in our DFT code, 2 runs (4 to 6 atoms): 6 to 11 s each on 16 vCPUs (AMD EPYC).", "HSE06 band edges of a bulk crystal in our DFT code, 2 runs (4 to 6 atoms): 7 to 8 s each on 16 vCPUs (AMD EPYC).", "r²SCAN+rVV10 relaxation of a slab in our DFT code, 5 runs (32 to 86 atoms): 55 to 888 s each on 16 vCPUs (AMD EPYC, Intel Xeon).", "r²SCAN+rVV10 single point of a slab in our DFT code, 5 runs (32 to 86 atoms): 15 to 298 s each on 16 vCPUs (AMD EPYC, Intel Xeon).", "structure search with the learned potential PET-MAD and D3 (86 atoms): 204 s on 16 vCPUs (AMD EPYC).", "r²SCAN+rVV10 single point of a slab in our DFT code, 5 runs (32 to 86 atoms): 45 to 253 s each on 8 vCPUs (AMD EPYC, Intel Xeon).", "potentials and band edges of a bulk crystal in our DFT code, in r²SCAN+rVV10, 2 runs (4 to 6 atoms): 6 to 9 s each on 16 vCPUs (AMD EPYC, Intel Xeon).", "r²SCAN+rVV10 relaxation of a slab in our DFT code, 2 runs (86 atoms): 1,052 to 1,174 s each on 16 vCPUs (Intel Xeon).", "r²SCAN+rVV10 single point of a slab in our DFT code, 2 runs (86 atoms): 111 to 828 s each on 16 vCPUs (AMD EPYC, Intel Xeon).", "r²SCAN+rVV10 relaxation of a slab in our DFT code, 2 runs (32 atoms): 109 to 314 s each on 8 vCPUs (AMD EPYC, Intel Xeon).", "energies of bare slabs, with their faces cut and relaxed, in the learned potential PET-MAD with D3, 2 runs (32 atoms): 19 to 21 s each on 4 vCPUs (AMD EPYC).", "HSE06 band edges of FeAs₂, at listed points and over the zone, in our DFT code (6 atoms): 13 s on 16 vCPUs (AMD EPYC).", "HSE06 band edges of InGaAs₂, at listed points and over the zone, in our DFT code (4 atoms): 11 s on 16 vCPUs (Intel Xeon)."]}